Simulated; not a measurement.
{"material": "amorphous Si₇₆Sr₁₅Ti₉ oxynitride with 7% N", "family": "silicate, aluminate and oxynitride glasses", "design": {"Al": 0, "Mg": 0, "Sr": 15, "La": 0, "Y": 0, "Sc": 0, "Ta": 0, "Ti": 9, "nitrogen": 7}, "nominal_atomic_percent": {"Si": 27.27, "Sr": 5.38, "Ti": 3.23, "O": 59.64, "N": 4.49}, "method": "One small cell of this glass, which a learned potential quenched from the melt. r²SCAN in the DFT code relaxed the atoms without spin, in a cell whose volume the potential had set, and HSE06 was run on the result. A gap lies between a cell's highest filled and lowest empty levels at Γ, so tail and defect states count. The formation energy is from the elements' crystals and O₂ and N₂ molecules, with no correction. The quench is many orders of magnitude faster than any real melt's, and the glass has no hydrogen or pores, so a deposited film may be denser or lighter. This composition may crystallise, unmix or lose nitrogen when it is really melted.", "check_against_measurements": "None of these values has been checked against measurements.", "atoms_in_the_cell": {"N": 4, "O": 48, "Si": 22, "Sr": 4, "Ti": 3}, "shows_crystalline_order": false, "formation_energy_ev_per_atom": -2.823, "r2scan_gap_ev": 2.295, "hse06_gap_ev": 3.405, "relaxation": {"converged": true, "steps": 7, "energy_change_ev": -0.114, "largest_force_left_ev_per_angstrom": 0.049}, "structure_from_the_learned_potential": {"cubic_cell_side_angstrom": 10.611, "positions_angstrom": {"N": [[6.498, 8.35, 7.486], [7.948, 9.134, 4.894], [0.805, 5.073, 2.777], [8.527, 4.816, 3.077]], "O": [[9.344, 2.411, 1.978], [9.045, 7.569, 6.627], [2.955, 8.595, 8.69], [4.52, 4.961, 5.58], [10.342, 0.327, 0.832], [10.063, 6.527, 1.427], [10.08, 1.452, 8.89], [8.84, 3.084, 7.307], [5.015, 5.932, 7.937], [1.466, 1.892, 10.569], [10.328, 1.252, 6.161], [4.759, 0.574, 8.053], [9.546, 6.99, 4.04], [4.94, 2.175, 3.629], [4.306, 8.963, 2.147], [7.51, 2.418, 3.897], [1.004, 7.472, 10.236], [6.93, 3.246, 1.491], [3.598, 7.47, 6.367], [9.091, 10.539, 2.953], [7.678, 8.474, 2.225], [4.199, 6.95, 3.872], [8.035, 5.704, 7.981], [3.615, 2.953, 1.233], [3.523, 2.538, 9.285], [0.908, 10.029, 9.272], [0.224, 8.98, 5.296], [4.405, 0.287, 0.13], [0.698, 3.379, 5.041], [3.174, 0.722, 2.432], [8.208, 0.39, 7.373], [2.696, 6.837, 1.664], [6.384, 3.829, 7.205], [6.506, 0.086, 3.037], [2.231, 1.18, 5.578], [2.775, 3.335, 3.619], [1.906, 4.521, 10.565], [6.757, 6.188, 5.934], [5.564, 4.779, 10.428], [4.868, 7.418, 9.948], [0.564, 1.256, 3.476], [2.15, 5.579, 5.016], [7.377, 6.767, 10.495], [2.313, 9.487, 0.668], [5.328, 6.544, 1.679], [5.962, 2.133, 9.937], [7.847, 3.733, 9.609], [6.084, 0.733, 5.501]], "Si": [[1.572, 4.356, 4.072], [8.119, 3.297, 2.621], [10.053, 1.022, 2.322], [7.78, 9.675, 3.245], [9.361, 1.547, 7.425], [5.875, 6.381, 0.106], [4.065, 7.367, 2.287], [1.865, 8.786, 9.885], [6.299, 1.361, 3.997], [4.664, 1.295, 9.468], [7.822, 4.09, 8.045], [0.41, 0.807, 10.029], [9.858, 5.781, 2.901], [2.607, 3.058, 10.554], [3.555, 6.313, 5.24], [3.598, 10.193, 1.341], [0.822, 1.739, 5.043], [7.606, 7.044, 7.117], [9.473, 8.221, 5.156], [6.546, 3.493, 10.567], [3.591, 2.277, 2.706], [5.671, 5.203, 6.688]], "Sr": [[9.04, 8.284, 0.268], [4.213, 2.241, 6.37], [1.993, 9.589, 6.605], [6.933, 6.596, 3.521]], "Ti": [[4.666, 7.728, 8.154], [1.256, 5.962, 0.992], [7.041, 9.959, 6.434]]}}, "structure_relaxed_by_dft": {"cubic_cell_side_angstrom": 10.611, "positions_angstrom": {"N": [[6.518, 8.36, 7.487], [7.93, 9.158, 4.887], [0.777, 5.06, 2.767], [8.516, 4.832, 3.031]], "O": [[9.341, 2.403, 2.006], [9.052, 7.604, 6.619], [2.975, 8.625, 8.707], [4.524, 4.974, 5.602], [10.347, 0.333, 0.839], [10.085, 6.573, 1.451], [10.083, 1.45, 8.898], [8.848, 3.093, 7.308], [5.064, 5.98, 7.939], [1.483, 1.889, 10.563], [10.348, 1.262, 6.175], [4.745, 0.57, 8.064], [9.51, 7.004, 4.034], [4.938, 2.179, 3.63], [4.312, 8.951, 2.131], [7.506, 2.439, 3.9], [1.019, 7.455, 10.219], [6.926, 3.249, 1.491], [3.595, 7.466, 6.363], [9.101, 10.5, 2.951], [7.622, 8.467, 2.225], [4.203, 6.971, 3.883], [8.07, 5.722, 7.981], [3.631, 2.915, 1.224], [3.533, 2.54, 9.281], [0.902, 10.022, 9.282], [0.206, 9.005, 5.247], [4.379, 0.27, 0.126], [0.706, 3.376, 5.033], [3.181, 0.7, 2.449], [8.23, 0.394, 7.362], [2.664, 6.849, 1.71], [6.39, 3.869, 7.214], [6.51, 0.112, 3.013], [2.237, 1.176, 5.587], [2.758, 3.31, 3.591], [1.922, 4.516, 10.597], [6.779, 6.205, 5.926], [5.543, 4.757, 10.412], [4.899, 7.418, 9.937], [0.554, 1.244, 3.494], [2.161, 5.568, 4.973], [7.377, 6.698, 10.575], [2.301, 9.476, 0.681], [5.292, 6.518, 1.672], [5.97, 2.106, 9.946], [7.837, 3.737, 9.61], [6.096, 0.732, 5.492]], "Si": [[1.57, 4.341, 4.045], [8.123, 3.304, 2.614], [10.047, 1.003, 2.337], [7.752, 9.677, 3.22], [9.379, 1.558, 7.429], [5.867, 6.345, 0.114], [4.052, 7.359, 2.294], [1.867, 8.78, 9.89], [6.304, 1.373, 3.987], [4.661, 1.285, 9.481], [7.841, 4.11, 8.054], [0.418, 0.803, 10.04], [9.848, 5.796, 2.899], [2.621, 3.06, 10.551], [3.553, 6.316, 5.238], [3.585, 10.181, 1.345], [0.832, 1.736, 5.046], [7.622, 7.052, 7.111], [9.467, 8.23, 5.14], [6.54, 3.481, 10.561], [3.596, 2.258, 2.701], [5.695, 5.239, 6.682]], "Sr": [[9.002, 8.267, 0.253], [4.2, 2.233, 6.412], [1.962, 9.55, 6.578], [6.917, 6.578, 3.5]], "Ti": [[4.668, 7.757, 8.177], [1.245, 5.976, 1.001], [7.066, 9.971, 6.422]]}}, "run_times": ["a learned potential's quench at 7 K/ps in LAMMPS, 4 melts to a run, 4 runs (399 to 401 atoms): 3,198 to 4,143 s each on 4 vCPUs (AMD EPYC).", "a learned potential's quench of 6 small cells in LAMMPS (81 atoms): 224 s on 4 vCPUs (AMD EPYC).", "r²SCAN relaxation, 6 runs (78 to 83 atoms): 26 to 60 s each on 16 vCPUs (AMD EPYC).", "r²SCAN single point, 6 runs (78 to 83 atoms): 7 to 14 s each on 16 vCPUs (AMD EPYC, Intel Xeon).", "HSE06 single point, 6 runs (78 to 83 atoms): 12 to 38 s each on 16 vCPUs (AMD EPYC, Intel Xeon)."]}